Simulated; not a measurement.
{"property": "segregation of a dopant, solute or vacancy to a planar fault", "host": "Ru", "host_structure": "hcp", "fault": "top of the slip by 1/3[-1 2 -1 0] on (1 0 -1 0)", "guest": "As on a site of Ru", "series": ["Guests on sites of Ru at the top of the slip by 1/3[-1 2 -1 0] on (1 0 -1 0) in hcp Ru"], "definition": "A segregation energy is that of the cell with the guest at a site, less that with it at the reference, 10.2 Å from the fault's middle. A negative one means that the fault binds the guest. The crystal has slipped by 0.40 of the vector, where its energy is highest, so a negative one lowers the barrier to slip.", "method": "r²SCAN, with plane waves and PAW, in a fixed periodic cell of 144 sites, in which the faults lie 21 Å apart and the guest 10.1 Å from its images. The learned potential PET-MAD, which knows no charge, relaxed 15 starts, with the guest or its neighbours pushed off each site. r²SCAN relaxed every atom, from each ideal site, keeping each start's symmetry, with each atomic plane's centre held sideways. The plane waves faded out smoothly about a cutoff of 450 eV, with Gaussian smearing of 0.2 eV, and energies are taken to zero width. It was relaxed on 4×4×1 k-points, and its energy is on 6×6×2. The DFT code's search for lower electronic states ran on each final structure, on the coarser mesh, and included magnetic ones. PBEsol and RPBE repeated the main sites as single points on r²SCAN's structures, at 360 and 360 eV. The structures were scaled by 0.996 for PBEsol and 1.011 for RPBE, which brings the pure host to that functional's own volume. There is no spin–orbit coupling, and no vibration or temperature. Neighbours are listed out to 3.22 Å, or to 1.22 times the nearest one's distance if that is more.", "known_errors": "These segregation energies haven't been checked against measurements. Wider or longer cells, or denser k-meshes, moved the energies of ten substitutional solutes in nonmagnetic elemental metals by 0.005 eV (5%) on average, and at most by 0.02. Larger cells weren't tried in compounds. A search with three times the starts and no symmetry changed one of 13 cases drawn at random, none of them an interstitial, by over 0.01 eV. That was Ni in TiN, by 0.06, which can leave its site in several directions. A metal's expansion is an estimate, corrected by the finer mesh's stress and a guessed stiffness, and can differ by 0.05 Å from its relaxed structure's.", "segregation_energy_on_the_site_nearest_the_fault's_middle_eV": {"r2SCAN": -0.667, "PBEsol": -0.666, "RPBE": -0.634}, "agreement": "The methods agree on the sign. They span 0.033, or 5% of their mean size.", "lowest_site_near_the_fault": {"height_ang": -1.73, "segregation_energy_eV": {"r2SCAN": -0.856, "PBEsol": -0.852, "RPBE": -0.793}}, "sites": [{"height_ang": -0.83, "segregation_energy_eV": {"r2SCAN": -0.667, "PBEsol": -0.666, "RPBE": -0.634}, "r2SCAN": {"without_the_guest": {"neighbours_ang": "1 Ru at 2.570, 4 Ru at 2.678, 2 Ru at 2.704, 2 Ru at 2.724, 2 Ru at 2.911, 2 Ru at 3.152", "bader_charge_e": 0.0}, "neighbours_ang": "1 Ru at 2.513, 2 Ru at 2.656, 2 Ru at 2.662, 2 Ru at 2.716, 1 Ru at 2.728, 1 Ru at 2.770, 2 Ru at 3.027", "move_off_the_site_ang": 0.07, "bader_charge_e": -0.14, "segregation_on_the_coarser_mesh_eV": -0.681}}, {"height_ang": -1.73, "segregation_energy_eV": {"r2SCAN": -0.856, "PBEsol": -0.852, "RPBE": -0.793}, "r2SCAN": {"without_the_guest": {"neighbours_ang": "1 Ru at 2.570, 2 Ru at 2.589, 2 Ru at 2.639, 4 Ru at 2.678, 2 Ru at 2.704", "bader_charge_e": 0.0}, "neighbours_ang": "1 Ru at 2.513, 2 Ru at 2.594, 1 Ru at 2.667, 2 Ru at 2.690, 2 Ru at 2.704, 1 Ru at 2.733, 2 Ru at 2.790", "move_off_the_site_ang": 0.01, "bader_charge_e": -0.17, "segregation_on_the_coarser_mesh_eV": -0.886}}, {"height_ang": -3.2, "segregation_energy_eV": {"r2SCAN": -0.115}, "r2SCAN": {"without_the_guest": {"neighbours_ang": "2 Ru at 2.589, 4 Ru at 2.647, 2 Ru at 2.704, 4 Ru at 2.725", "bader_charge_e": 0.01}, "neighbours_ang": "2 Ru at 2.605, 4 Ru at 2.662, 2 Ru at 2.711, 2 Ru at 2.750, 1 Ru at 2.789, 1 Ru at 2.804", "move_off_the_site_ang": 0.05, "bader_charge_e": -0.14, "segregation_on_the_coarser_mesh_eV": -0.161}}, {"height_ang": -8.68, "segregation_energy_eV": {"r2SCAN": -0.017}, "r2SCAN": {"without_the_guest": {"neighbours_ang": "6 Ru at 2.642, 2 Ru at 2.696, 4 Ru at 2.704", "bader_charge_e": 0.0}, "neighbours_ang": "6 Ru at 2.664, 2 Ru at 2.723, 2 Ru at 2.737, 2 Ru at 2.741", "move_off_the_site_ang": 0.0, "bader_charge_e": -0.15, "segregation_on_the_coarser_mesh_eV": -0.027}}, {"height_ang": 10.25, "role": "the reference", "stands_at_eV": 0.0, "r2SCAN": {"without_the_guest": {"neighbours_ang": "6 Ru at 2.642, 6 Ru at 2.705", "bader_charge_e": 0.0}, "neighbours_ang": "4 Ru at 2.660, 2 Ru at 2.665, 2 Ru at 2.732, 4 Ru at 2.744", "move_off_the_site_ang": 0.01, "bader_charge_e": -0.16}}], "relaxation_volume_at_the_reference_from_the_cell's_pressure_r2SCAN_ang3": 1.3, "clean_fault_r2SCAN": {"energy_mJ_per_m2": 1213, "expansion_along_the_normal_ang": 0.19, "volume_for_each_site_ang3": 13.62}, "perfect_crystal_r2SCAN": {"space_group": "P6_3/mmc (194)", "unstrained_cell_to_which_the_indices_refer": {"a_ang": 2.704, "b_ang": 2.704, "c_ang": 4.263, "alpha": 90.0, "beta": 90.0, "gamma": 120.0}, "bulk_modulus_at_fixed_shape_and_sites_GPa": 338}, "structures_r2SCAN": {"about": "The atoms are those nearest the guest, in Å from it, with z along the fault's normal.", "cell_ang": [[5.409, -8.525, 0.0], [5.409, 8.525, 0.0], [0.27, 0.0, 21.272]], "at_a_height_of_-0.83_ang": ["As 0.000 0.000 0.000", "Ru 0.253 0.000 2.500", "Ru 1.331 2.147 -0.822", "Ru 1.331 -2.147 -0.822", "Ru -1.344 2.145 -0.822", "Ru -1.344 -2.145 -0.822", "Ru -1.370 0.000 -2.344", "Ru 1.352 0.000 -2.358", "Ru 2.727 0.000 0.101", "Ru -2.769 0.000 0.082", "Ru -1.118 2.222 1.726", "Ru -1.118 -2.222 1.726", "Ru 1.644 2.192 1.739", "Ru 1.644 -2.192 1.739", "Ru -2.428 0.000 2.622", "Ru -0.008 2.130 -3.101", "Ru -0.008 -2.130 -3.101", "Ru 2.973 0.000 2.629", "Ru -0.005 4.274 0.074", "Ru -0.005 -4.274 0.074", "Ru 0.263 2.132 4.070", "Ru 0.263 -2.132 4.070", "Ru 2.700 2.134 -3.098", "Ru 2.700 -2.134 -3.098", "Ru -2.714 -2.133 -3.098", "Ru -2.714 2.133 -3.098", "Ru 4.047 0.000 -2.298", "Ru -4.062 -2.130 -0.823", "Ru -4.062 2.130 -0.823", "Ru -0.009 0.000 -4.672"], "at_the_reference": ["As 0.000 0.000 0.000", "Ru -1.357 -2.148 0.788", "Ru -1.357 2.148 0.788", "Ru 1.357 -2.149 0.787", "Ru 1.357 2.149 0.787", "Ru 0.000 -2.158 -1.564", "Ru 0.000 2.158 -1.564", "Ru -1.378 0.000 -2.359", "Ru 1.379 0.000 -2.359", "Ru -2.742 0.000 -0.005", "Ru 2.743 0.000 -0.006", "Ru 1.359 0.000 2.384", "Ru -1.360 0.000 2.385", "Ru 2.709 -2.142 -1.558", "Ru 2.709 2.142 -1.558", "Ru -2.709 -2.142 -1.558", "Ru -2.709 2.142 -1.558", "Ru 0.000 -2.133 3.134", "Ru 0.000 2.133 3.134", "Ru 0.000 4.249 0.010", "Ru 0.000 -4.249 0.010", "Ru -1.353 -2.137 -3.896", "Ru -1.353 2.137 -3.896", "Ru 1.353 -2.137 -3.896", "Ru 1.353 2.137 -3.896", "Ru 4.061 -2.138 0.784", "Ru 4.061 2.138 0.784", "Ru 2.707 -2.134 3.137", "Ru 2.707 2.134 3.137", "Ru -2.706 -2.134 3.137"]}, "run_times": ["r²SCAN relaxation of the perfect crystal, in the DFT code (2 atoms): 19 s on 8 vCPUs (AMD EPYC).", "r²SCAN single points of the perfect crystal, in the DFT code (18 atoms): 277 s on 8 vCPUs (AMD EPYC).", "r²SCAN relaxations and single points along a slip, in the DFT code (18 atoms): 1,127 s on 16 vCPUs (AMD EPYC).", "a search of a guest's sites and forms on the learned potential PET-MAD (144 atoms): 62 s on 16 vCPUs (AMD EPYC).", "r²SCAN runs of the wide cell without a guest, in the DFT code, 2 runs (144 atoms): 465 to 1,258 s each on 16 vCPUs (AMD EPYC, Intel Xeon).", "r²SCAN relaxation and single point of a guest at one site, in the DFT code, 5 runs (144 atoms): 2,537 to 6,385 s each on 16 vCPUs (AMD EPYC, Intel Xeon).", "PBEsol search for the perfect crystal's volume, in the DFT code (2 atoms): 7 s on 8 vCPUs (AMD EPYC).", "PBEsol single points on r²SCAN's structures, in the DFT code, 3 runs (144 atoms): 645 to 896 s each on 16 vCPUs (AMD EPYC, Intel Xeon).", "RPBE search for the perfect crystal's volume, in the DFT code (2 atoms): 9 s on 8 vCPUs (AMD EPYC).", "RPBE single points on r²SCAN's structures, in the DFT code, 3 runs (144 atoms): 780 to 836 s each on 16 vCPUs (AMD EPYC)."]}